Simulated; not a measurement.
{"series": "Local modes of C_O–C_O in bixbyite In₂O₃, by charge", "what_changes": "the charge", "about": "These values are gathered from the members' own records, and the series may have further members that aren't given here. A pair of members is compared in the methods that have both. The methods disagree on it if two put it in opposite orders, each by more than any stated margin, and it's otherwise too close to tell if one is within that margin. Signs are counted likewise. A percentage is null where the mean size is within the margin. Agreement between methods doesn't show that they're right.", "quantities": [{"quantity": "the harmonic wavenumber of the highest local vibrational mode of the defect's light atoms and their neighbours, in cm⁻¹", "methods_and_checks": ["Plane-wave PAW DFT in VASP, by finite displacements, in cells of 64 to 224 sites. Each method relaxes the defect itself, on one fixed lattice. A mode counts as local only outside the host's phonon bands, so a defect with none may still vibrate faster than one whose mode lies in a gap between them. Another method's value is for the mode that is highest in r²SCAN, though it may not be that method's own highest. It's r²SCAN's value times their ratio, which may be from a smaller cell or fewer k-points. A small v is a vacancy. For modes of heavier atoms, r²SCAN passed a check against 45 measured lines in semiconductors, with none in an oxide. It found no mode for one. Its harmonic values of the rest were 2.0% off on average and 9% at worst, and its changes between defects in one host were 8% off, with the right sign in 269 of the 270 that were over 3%. HSE06 was about 2% off, and PBEsol and RPBE 3 to 4% too low."], "members": [{"member": "+2", "note": "In r²SCAN it lies 198% above the host's phonon bands. The light atom with the largest share is C (50%), which is nearest to C at 1.26 Å and In at 2.27 Å.", "r²SCAN": 1871.0, "HSE06": 1939.0, "PBEsol": 1819.0, "RPBE": 1809.0}, {"member": "+4", "note": "In r²SCAN it lies 124% above the host's phonon bands. The light atom with the largest share is C (66%), which is nearest to O at 1.34 Å and O at 1.34 Å.", "r²SCAN": 1407.0, "HSE06": 1433.0, "PBEsol": 1391.0, "RPBE": 1387.0}], "agreement": {"margin": 10.0, "all methods": {"on_each_member's_sign": {"agree": 2, "disagree": 0}, "on_each_pair's_order": {"agree": 1, "disagree": 0}}, "HSE06 against r²SCAN": {"on_each_member's_sign": {"agree": 2, "disagree": 0}, "on_each_pair's_order": {"agree": 1, "disagree": 0}, "mean_difference": 47.0, "mean_absolute_difference_as_percent_of_the_mean_size": 2.9, "mean_absolute_difference_in_changes_between_members_as_percent_of_their_mean_size": 9.1}, "PBEsol against r²SCAN": {"on_each_member's_sign": {"agree": 2, "disagree": 0}, "on_each_pair's_order": {"agree": 1, "disagree": 0}, "mean_difference": -34.0, "mean_absolute_difference_as_percent_of_the_mean_size": 2.1, "mean_absolute_difference_in_changes_between_members_as_percent_of_their_mean_size": 7.8}, "RPBE against r²SCAN": {"on_each_member's_sign": {"agree": 2, "disagree": 0}, "on_each_pair's_order": {"agree": 1, "disagree": 0}, "mean_difference": -41.0, "mean_absolute_difference_as_percent_of_the_mean_size": 2.5, "mean_absolute_difference_in_changes_between_members_as_percent_of_their_mean_size": 9.1}}}]}